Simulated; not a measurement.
{"series": "Solutes and the host's own atoms diffusing along the coincidence interface of Rh(111) with Ta-terminated WC-type TaN(0001)", "what_changes": "the moving element", "about": "These values are gathered from the members' own records, and the series may have further members that aren't given here. A pair of members is compared in the methods that have both. The methods disagree on it if two put it in opposite orders, each by more than any stated margin, and it's otherwise too close to tell if one is within that margin. Signs are counted likewise. A percentage is null where the mean size is within the margin. Agreement between methods doesn't show that they're right.", "quantities": [{"quantity": "activation energy in the easiest direction, in eV", "methods_and_checks": [{"for": ["H", "B", "C", "N", "O", "F", "Mg", "Si", "P", "S", "Cl", "Ti", "Ni", "Cu", "Zn", "Mo", "Ru", "Rh's own atoms", "Ag", "Sn", "Ta", "W"], "about": "r²SCAN forms and saddles in the DFT code, from a learned potential's search, with the other methods as single points on those structures, scaled to their own lattices. They're at 0 K, with one defect in a small periodic cell. Each activation energy counts from the lowest state in its own cell, so an interface that binds the mover can have a higher one than the crystal and still carry more. H, B, C, N and O were made to travel only as interstitials. Guests weren't tried inside the liner or cap. This sort missed its lab check, of activation energies along wires' interfaces. Differences between liners or caps were off by 0.39 eV, or 128% of their measured size. Real liners and caps are often amorphous, and ours are crystals."}, {"for": ["Mn", "Co"], "about": "r²SCAN forms and saddles in the DFT code, from a learned potential's search, with the other methods as single points on those structures, scaled to their own lattices. They're at 0 K, with one defect in a small periodic cell. Each activation energy counts from the lowest state in its own cell, so an interface that binds the mover can have a higher one than the crystal and still carry more. H, B, C, N and O were made to travel only as interstitials. Guests weren't tried inside the liner or cap. This sort missed its lab check, of activation energies along wires' interfaces. Differences between liners or caps were off by 0.39 eV, or 128% of their measured size. Real liners and caps are often amorphous, and ours are crystals."}], "members": [{"member": "H", "r²SCAN": 0.68, "PBEsol": 0.64, "RPBE": 0.58}, {"member": "B", "r²SCAN": 1.9, "PBEsol": 1.98, "RPBE": 1.76}, {"member": "C", "note": "For C on a site, at the interface: the host can rebuild around it into a structure that is 0.73 eV lower in r²SCAN, at the relaxations' settings. That was set aside, so its forms here are only metastable.", "r²SCAN": 2.12, "PBEsol": 2.21, "RPBE": 1.93}, {"member": "N", "r²SCAN": 2.13, "PBEsol": 2.13, "RPBE": 1.86}, {"member": "O", "r²SCAN": 2.5, "PBEsol": 2.32, "RPBE": 2.31}, {"member": "F", "note": "For F in place of Rh, with one Rh vacancy, at the interface: in this narrow cell it can travel through its periodic image, by a closed row of displaced atoms or by leaving a part of itself behind, which is no lone defect's route. Such forms, and the hops whose proposed paths do so, were set aside. ", "r²SCAN": 3.24, "PBEsol": 3.08, "RPBE": 2.97}, {"member": "Mg", "r²SCAN": 3.06, "PBEsol": 3.33, "RPBE": 2.83}, {"member": "Si", "note": "For Si in place of Rh, with one Rh vacancy, at the interface: in this narrow cell it can travel through its periodic image, by a closed row of displaced atoms or by leaving a part of itself behind, which is no lone defect's route. Such forms, and the hops whose proposed paths do so, were set aside, though one such form lies 0.09 eV lower in r²SCAN, at the relaxations' settings. ", "r²SCAN": 3.03, "PBEsol": 3.37, "RPBE": 2.85}, {"member": "P", "note": "For P in place of Rh, with one Rh vacancy, at the interface: the host can rebuild around it into a structure that is 0.48 eV lower in r²SCAN, at the relaxations' settings. That was set aside, so its forms here are only metastable, and a route through rebuilt ones might have a lower top.", "r²SCAN": 1.9, "PBEsol": 2.27, "RPBE": 1.72}, {"member": "S", "r²SCAN": 1.69, "PBEsol": 2.08, "RPBE": 1.55}, {"member": "Cl", "note": "For Cl in place of Rh, with one Rh vacancy, at the interface: in this narrow cell it can travel through its periodic image, by a closed row of displaced atoms or by leaving a part of itself behind, which is no lone defect's route. Such forms, and the hops whose proposed paths do so, were set aside. ", "r²SCAN": 2.55, "PBEsol": 2.69, "RPBE": 2.33}, {"member": "Ti", "r²SCAN": 3.07, "PBEsol": 3.34, "RPBE": 2.84}, {"member": "Mn", "r²SCAN": 3.05, "PBEsol": 3.32, "RPBE": 2.81}, {"member": "Co", "r²SCAN": 2.87, "PBEsol": 3.14, "RPBE": 2.67}, {"member": "Ni", "r²SCAN": 2.82, "PBEsol": 3.1, "RPBE": 2.61}, {"member": "Cu", "note": "For Cu in place of Rh, with one Rh vacancy, at the interface: the host can rebuild around it into a structure that is 0.97 eV lower in r²SCAN, at the relaxations' settings. That was set aside, so its forms here are only metastable, and a route through rebuilt ones might have a lower top.", "r²SCAN": 2.94, "PBEsol": 3.17, "RPBE": 2.75}, {"member": "Zn", "r²SCAN": 3.0, "PBEsol": 3.26, "RPBE": 2.82}, {"member": "Mo", "r²SCAN": 3.57, "PBEsol": 3.89, "RPBE": 3.32}, {"member": "Ru", "r²SCAN": 2.98, "PBEsol": 3.31, "RPBE": 2.79}, {"member": "Rh's own atoms", "r²SCAN": 2.7, "PBEsol": 2.99, "RPBE": 2.51}, {"member": "Ag", "r²SCAN": 3.02, "PBEsol": 3.37, "RPBE": 2.79}, {"member": "Sn", "r²SCAN": 2.95, "PBEsol": 3.22, "RPBE": 2.73}, {"member": "Ta", "r²SCAN": 3.25, "PBEsol": 3.57, "RPBE": 3.03}, {"member": "W", "note": "For W in place of Rh, with one Rh vacancy, at the interface: the host can rebuild around it into a structure that is 0.91 eV lower in r²SCAN, at the relaxations' settings. That was set aside, so its forms here are only metastable, and a route through rebuilt ones might have a lower top.", "r²SCAN": 3.7, "PBEsol": 4.06, "RPBE": 3.46}], "agreement": {"margin": 0.05, "PBEsol against r²SCAN": {"on_each_member's_sign": {"agree": 24, "disagree": 0}, "on_each_pair's_order": {"agree": 231, "disagree": 13, "too_close_to_tell": 32}, "mean_difference": 0.213, "mean_absolute_difference_as_percent_of_the_mean_size": 9.1, "mean_absolute_difference_in_changes_between_members_as_percent_of_their_mean_size": 24.2}, "RPBE against r²SCAN": {"on_each_member's_sign": {"agree": 24, "disagree": 0}, "on_each_pair's_order": {"agree": 245, "disagree": 0, "too_close_to_tell": 31}, "mean_difference": -0.204, "mean_absolute_difference_as_percent_of_the_mean_size": 7.6, "mean_absolute_difference_in_changes_between_members_as_percent_of_their_mean_size": 6.4}}}, {"quantity": "segregation energy of the lowest state, in eV (negative where it's bound)", "methods_and_checks": [{"for": ["H", "B", "C", "N", "O", "F", "Mg", "Si", "P", "S", "Cl", "Ti", "Ni", "Cu", "Zn", "Mo", "Ru", "Ag", "Sn", "Ta", "W"], "about": "r²SCAN forms and saddles in the DFT code, from a learned potential's search, with the other methods as single points on those structures, scaled to their own lattices. They're at 0 K, with one defect in a small periodic cell. Each activation energy counts from the lowest state in its own cell, so an interface that binds the mover can have a higher one than the crystal and still carry more. H, B, C, N and O were made to travel only as interstitials. Guests weren't tried inside the liner or cap. This sort missed its lab check, of activation energies along wires' interfaces. Differences between liners or caps were off by 0.39 eV, or 128% of their measured size. Real liners and caps are often amorphous, and ours are crystals."}, {"for": ["Mn", "Co"], "about": "r²SCAN forms and saddles in the DFT code, from a learned potential's search, with the other methods as single points on those structures, scaled to their own lattices. They're at 0 K, with one defect in a small periodic cell. Each activation energy counts from the lowest state in its own cell, so an interface that binds the mover can have a higher one than the crystal and still carry more. H, B, C, N and O were made to travel only as interstitials. Guests weren't tried inside the liner or cap. This sort missed its lab check, of activation energies along wires' interfaces. Differences between liners or caps were off by 0.39 eV, or 128% of their measured size. Real liners and caps are often amorphous, and ours are crystals."}], "members": [{"member": "H", "r²SCAN": -0.49, "PBEsol": -0.33, "RPBE": -0.41}, {"member": "B", "r²SCAN": -0.27, "PBEsol": -0.29, "RPBE": -0.28}, {"member": "C", "note": "For C on a site, at the interface: the host can rebuild around it into a structure that is 0.73 eV lower in r²SCAN, at the relaxations' settings. That was set aside, so its forms here are only metastable.", "r²SCAN": -0.78, "PBEsol": -0.71, "RPBE": -0.68}, {"member": "N", "r²SCAN": -2.34, "PBEsol": -2.1, "RPBE": -2.1}, {"member": "O", "r²SCAN": -3.69, "PBEsol": -3.65, "RPBE": -3.55}, {"member": "F", "note": "For F in place of Rh, with one Rh vacancy, at the interface: in this narrow cell it can travel through its periodic image, by a closed row of displaced atoms or by leaving a part of itself behind, which is no lone defect's route. Such forms, and the hops whose proposed paths do so, were set aside. ", "r²SCAN": -2.96, "PBEsol": -2.9, "RPBE": -2.72}, {"member": "Mg", "r²SCAN": -0.13, "PBEsol": -0.17, "RPBE": -0.16}, {"member": "Si", "note": "For Si in place of Rh, with one Rh vacancy, at the interface: in this narrow cell it can travel through its periodic image, by a closed row of displaced atoms or by leaving a part of itself behind, which is no lone defect's route. Such forms, and the hops whose proposed paths do so, were set aside, though one such form lies 0.09 eV lower in r²SCAN, at the relaxations' settings. ", "r²SCAN": 0.0, "PBEsol": -0.03, "RPBE": -0.02}, {"member": "P", "note": "For P in place of Rh, with one Rh vacancy, at the interface: the host can rebuild around it into a structure that is 0.48 eV lower in r²SCAN, at the relaxations' settings. That was set aside, so its forms here are only metastable, and a route through rebuilt ones might have a lower top.", "r²SCAN": -0.72, "PBEsol": -0.65, "RPBE": -0.69}, {"member": "S", "r²SCAN": -0.69, "PBEsol": -0.75, "RPBE": -0.58}, {"member": "Cl", "note": "For Cl in place of Rh, with one Rh vacancy, at the interface: in this narrow cell it can travel through its periodic image, by a closed row of displaced atoms or by leaving a part of itself behind, which is no lone defect's route. Such forms, and the hops whose proposed paths do so, were set aside. ", "r²SCAN": -0.75, "PBEsol": -0.7, "RPBE": -0.63}, {"member": "Ti", "r²SCAN": 0.19, "PBEsol": 0.13, "RPBE": 0.15}, {"member": "Mn", "r²SCAN": -0.03, "PBEsol": 0.03, "RPBE": -0.01}, {"member": "Co", "r²SCAN": -0.03, "PBEsol": -0.11, "RPBE": -0.04}, {"member": "Ni", "r²SCAN": -0.19, "PBEsol": -0.29, "RPBE": -0.19}, {"member": "Cu", "note": "For Cu in place of Rh, with one Rh vacancy, at the interface: the host can rebuild around it into a structure that is 0.97 eV lower in r²SCAN, at the relaxations' settings. That was set aside, so its forms here are only metastable, and a route through rebuilt ones might have a lower top.", "r²SCAN": -0.2, "PBEsol": -0.2, "RPBE": -0.18}, {"member": "Zn", "r²SCAN": -0.15, "PBEsol": -0.17, "RPBE": -0.16}, {"member": "Mo", "r²SCAN": 0.19, "PBEsol": 0.15, "RPBE": 0.17}, {"member": "Ru", "note": "For Ru in place of Rh, with one Rh vacancy, in the perfect crystal: the final single point at its highest point in any direction is magnetic, which lowers it by 0.15 eV in r²SCAN, and it wasn't relaxed in that state.", "r²SCAN": 0.08, "PBEsol": 0.06, "RPBE": 0.07}, {"member": "Ag", "r²SCAN": -0.38, "PBEsol": -0.34, "RPBE": -0.37}, {"member": "Sn", "r²SCAN": -0.25, "PBEsol": -0.28, "RPBE": -0.28}, {"member": "Ta", "r²SCAN": 0.2, "PBEsol": 0.14, "RPBE": 0.15}, {"member": "W", "note": "For W in place of Rh, with one Rh vacancy, at the interface: the host can rebuild around it into a structure that is 0.91 eV lower in r²SCAN, at the relaxations' settings. That was set aside, so its forms here are only metastable, and a route through rebuilt ones might have a lower top.", "r²SCAN": 0.22, "PBEsol": 0.17, "RPBE": 0.19}], "agreement": {"margin": 0.05, "PBEsol against r²SCAN": {"on_each_member's_sign": {"agree": 20, "disagree": 0, "too_close_to_tell": 3}, "on_each_pair's_order": {"agree": 223, "disagree": 0, "too_close_to_tell": 30}, "mean_difference": 0.00783, "mean_absolute_difference_as_percent_of_the_mean_size": 9.4, "mean_absolute_difference_in_changes_between_members_as_percent_of_their_mean_size": 9.0}, "RPBE against r²SCAN": {"on_each_member's_sign": {"agree": 20, "disagree": 0, "too_close_to_tell": 3}, "on_each_pair's_order": {"agree": 230, "disagree": 0, "too_close_to_tell": 23}, "mean_difference": 0.037, "mean_absolute_difference_as_percent_of_the_mean_size": 9.2, "mean_absolute_difference_in_changes_between_members_as_percent_of_their_mean_size": 9.3}}}, {"quantity": "activation energy in the easiest direction less the perfect crystal's, in eV", "methods_and_checks": [{"for": ["H", "B", "C", "N", "O", "F", "Mg", "Si", "P", "S", "Cl", "Ti", "Ni", "Cu", "Zn", "Mo", "Ru", "Rh's own atoms", "Ag", "Sn", "Ta", "W"], "about": "r²SCAN forms and saddles in the DFT code, from a learned potential's search, with the other methods as single points on those structures, scaled to their own lattices. They're at 0 K, with one defect in a small periodic cell. Each activation energy counts from the lowest state in its own cell, so an interface that binds the mover can have a higher one than the crystal and still carry more. H, B, C, N and O were made to travel only as interstitials. Guests weren't tried inside the liner or cap. This sort missed its lab check, of activation energies along wires' interfaces. Differences between liners or caps were off by 0.39 eV, or 128% of their measured size. Real liners and caps are often amorphous, and ours are crystals."}, {"for": ["Mn", "Co"], "about": "r²SCAN forms and saddles in the DFT code, from a learned potential's search, with the other methods as single points on those structures, scaled to their own lattices. They're at 0 K, with one defect in a small periodic cell. Each activation energy counts from the lowest state in its own cell, so an interface that binds the mover can have a higher one than the crystal and still carry more. H, B, C, N and O were made to travel only as interstitials. Guests weren't tried inside the liner or cap. This sort missed its lab check, of activation energies along wires' interfaces. Differences between liners or caps were off by 0.39 eV, or 128% of their measured size. Real liners and caps are often amorphous, and ours are crystals."}], "members": [{"member": "H", "r²SCAN": 0.3, "PBEsol": 0.15, "RPBE": 0.21}, {"member": "B", "r²SCAN": -0.27, "PBEsol": -0.33, "RPBE": -0.29}, {"member": "C", "note": "For C on a site, at the interface: the host can rebuild around it into a structure that is 0.73 eV lower in r²SCAN, at the relaxations' settings. That was set aside, so its forms here are only metastable.", "r²SCAN": 0.5, "PBEsol": 0.39, "RPBE": 0.39}, {"member": "N", "r²SCAN": 0.9, "PBEsol": 0.74, "RPBE": 0.72}, {"member": "O", "r²SCAN": 0.97, "PBEsol": 0.83, "RPBE": 0.98}, {"member": "F", "note": "For F in place of Rh, with one Rh vacancy, at the interface: in this narrow cell it can travel through its periodic image, by a closed row of displaced atoms or by leaving a part of itself behind, which is no lone defect's route. Such forms, and the hops whose proposed paths do so, were set aside. ", "r²SCAN": 0.78, "PBEsol": 0.61, "RPBE": 0.65}, {"member": "Mg", "r²SCAN": -0.54, "PBEsol": -0.6, "RPBE": -0.48}, {"member": "Si", "note": "For Si in place of Rh, with one Rh vacancy, at the interface: in this narrow cell it can travel through its periodic image, by a closed row of displaced atoms or by leaving a part of itself behind, which is no lone defect's route. Such forms, and the hops whose proposed paths do so, were set aside, though one such form lies 0.09 eV lower in r²SCAN, at the relaxations' settings. ", "r²SCAN": 0.17, "PBEsol": 0.13, "RPBE": 0.23}, {"member": "P", "note": "For P in place of Rh, with one Rh vacancy, at the interface: the host can rebuild around it into a structure that is 0.48 eV lower in r²SCAN, at the relaxations' settings. That was set aside, so its forms here are only metastable, and a route through rebuilt ones might have a lower top.", "r²SCAN": -0.17, "PBEsol": -0.25, "RPBE": -0.18}, {"member": "S", "r²SCAN": -0.48, "PBEsol": -0.43, "RPBE": -0.53}, {"member": "Cl", "note": "For Cl in place of Rh, with one Rh vacancy, at the interface: in this narrow cell it can travel through its periodic image, by a closed row of displaced atoms or by leaving a part of itself behind, which is no lone defect's route. Such forms, and the hops whose proposed paths do so, were set aside. ", "r²SCAN": -0.18, "PBEsol": -0.48, "RPBE": -0.26}, {"member": "Ti", "r²SCAN": -0.66, "PBEsol": -0.73, "RPBE": -0.62}, {"member": "Mn", "r²SCAN": -0.57, "PBEsol": -0.59, "RPBE": -0.53}, {"member": "Co", "r²SCAN": -0.57, "PBEsol": -0.65, "RPBE": -0.54}, {"member": "Ni", "r²SCAN": -0.61, "PBEsol": -0.67, "RPBE": -0.59}, {"member": "Cu", "note": "For Cu in place of Rh, with one Rh vacancy, at the interface: the host can rebuild around it into a structure that is 0.97 eV lower in r²SCAN, at the relaxations' settings. That was set aside, so its forms here are only metastable, and a route through rebuilt ones might have a lower top.", "r²SCAN": -0.5, "PBEsol": -0.61, "RPBE": -0.46}, {"member": "Zn", "r²SCAN": -0.48, "PBEsol": -0.55, "RPBE": -0.43}, {"member": "Mo", "r²SCAN": -0.36, "PBEsol": -0.34, "RPBE": -0.36}, {"member": "Ru", "note": "For Ru in place of Rh, with one Rh vacancy, in the perfect crystal: the final single point at its highest point in any direction is magnetic, which lowers it by 0.15 eV in r²SCAN, and it wasn't relaxed in that state.", "r²SCAN": -0.93, "PBEsol": -1.12, "RPBE": -0.97}, {"member": "Rh's own atoms", "r²SCAN": -1.01, "PBEsol": -1.09, "RPBE": -0.93}, {"member": "Ag", "r²SCAN": -0.43, "PBEsol": -0.45, "RPBE": -0.41}, {"member": "Sn", "r²SCAN": -0.47, "PBEsol": -0.53, "RPBE": -0.43}, {"member": "Ta", "r²SCAN": -0.46, "PBEsol": -0.48, "RPBE": -0.42}, {"member": "W", "note": "For W in place of Rh, with one Rh vacancy, at the interface: the host can rebuild around it into a structure that is 0.91 eV lower in r²SCAN, at the relaxations' settings. That was set aside, so its forms here are only metastable, and a route through rebuilt ones might have a lower top.", "r²SCAN": -0.47, "PBEsol": -0.38, "RPBE": -0.44}], "agreement": {"margin": 0.05, "PBEsol against r²SCAN": {"on_each_member's_sign": {"agree": 24, "disagree": 0}, "on_each_pair's_order": {"agree": 232, "disagree": 3, "too_close_to_tell": 41}, "mean_difference": -0.0788, "mean_absolute_difference_as_percent_of_the_mean_size": 17.3, "mean_absolute_difference_in_changes_between_members_as_percent_of_their_mean_size": 15.4}, "RPBE against r²SCAN": {"on_each_member's_sign": {"agree": 24, "disagree": 0}, "on_each_pair's_order": {"agree": 237, "disagree": 0, "too_close_to_tell": 39}, "mean_difference": -0.00625, "mean_absolute_difference_as_percent_of_the_mean_size": 9.9, "mean_absolute_difference_in_changes_between_members_as_percent_of_their_mean_size": 12.7}}}, {"quantity": "activation energy of that mover's dilute flux in the easiest direction less the perfect crystal's, in eV (with the segregation energy counted)", "methods_and_checks": [{"for": ["H", "B", "C", "N", "O", "F", "Mg", "Si", "P", "S", "Cl", "Ti", "Ni", "Cu", "Zn", "Mo", "Ru", "Ag", "Sn", "Ta", "W"], "about": "r²SCAN forms and saddles in the DFT code, from a learned potential's search, with the other methods as single points on those structures, scaled to their own lattices. They're at 0 K, with one defect in a small periodic cell. Each activation energy counts from the lowest state in its own cell, so an interface that binds the mover can have a higher one than the crystal and still carry more. H, B, C, N and O were made to travel only as interstitials. Guests weren't tried inside the liner or cap. This sort missed its lab check, of activation energies along wires' interfaces. Differences between liners or caps were off by 0.39 eV, or 128% of their measured size. Real liners and caps are often amorphous, and ours are crystals."}, {"for": ["Mn", "Co"], "about": "r²SCAN forms and saddles in the DFT code, from a learned potential's search, with the other methods as single points on those structures, scaled to their own lattices. They're at 0 K, with one defect in a small periodic cell. Each activation energy counts from the lowest state in its own cell, so an interface that binds the mover can have a higher one than the crystal and still carry more. H, B, C, N and O were made to travel only as interstitials. Guests weren't tried inside the liner or cap. This sort missed its lab check, of activation energies along wires' interfaces. Differences between liners or caps were off by 0.39 eV, or 128% of their measured size. Real liners and caps are often amorphous, and ours are crystals."}], "members": [{"member": "H", "r²SCAN": -0.19, "PBEsol": -0.19, "RPBE": -0.2}, {"member": "B", "r²SCAN": -0.54, "PBEsol": -0.62, "RPBE": -0.57}, {"member": "C", "note": "For C on a site, at the interface: the host can rebuild around it into a structure that is 0.73 eV lower in r²SCAN, at the relaxations' settings. That was set aside, so its forms here are only metastable.", "r²SCAN": -0.27, "PBEsol": -0.32, "RPBE": -0.29}, {"member": "N", "r²SCAN": -1.44, "PBEsol": -1.37, "RPBE": -1.37}, {"member": "O", "r²SCAN": -2.72, "PBEsol": -2.81, "RPBE": -2.57}, {"member": "F", "note": "For F in place of Rh, with one Rh vacancy, at the interface: in this narrow cell it can travel through its periodic image, by a closed row of displaced atoms or by leaving a part of itself behind, which is no lone defect's route. Such forms, and the hops whose proposed paths do so, were set aside. ", "r²SCAN": -2.18, "PBEsol": -2.29, "RPBE": -2.07}, {"member": "Mg", "r²SCAN": -0.67, "PBEsol": -0.77, "RPBE": -0.65}, {"member": "Si", "note": "For Si in place of Rh, with one Rh vacancy, at the interface: in this narrow cell it can travel through its periodic image, by a closed row of displaced atoms or by leaving a part of itself behind, which is no lone defect's route. Such forms, and the hops whose proposed paths do so, were set aside, though one such form lies 0.09 eV lower in r²SCAN, at the relaxations' settings. ", "r²SCAN": 0.17, "PBEsol": 0.1, "RPBE": 0.2}, {"member": "P", "note": "For P in place of Rh, with one Rh vacancy, at the interface: the host can rebuild around it into a structure that is 0.48 eV lower in r²SCAN, at the relaxations' settings. That was set aside, so its forms here are only metastable, and a route through rebuilt ones might have a lower top.", "r²SCAN": -0.89, "PBEsol": -0.9, "RPBE": -0.87}, {"member": "S", "r²SCAN": -1.17, "PBEsol": -1.18, "RPBE": -1.11}, {"member": "Cl", "note": "For Cl in place of Rh, with one Rh vacancy, at the interface: in this narrow cell it can travel through its periodic image, by a closed row of displaced atoms or by leaving a part of itself behind, which is no lone defect's route. Such forms, and the hops whose proposed paths do so, were set aside. ", "r²SCAN": -0.93, "PBEsol": -1.18, "RPBE": -0.9}, {"member": "Ti", "r²SCAN": -0.47, "PBEsol": -0.6, "RPBE": -0.48}, {"member": "Mn", "r²SCAN": -0.6, "PBEsol": -0.56, "RPBE": -0.53}, {"member": "Co", "r²SCAN": -0.6, "PBEsol": -0.76, "RPBE": -0.58}, {"member": "Ni", "r²SCAN": -0.81, "PBEsol": -0.95, "RPBE": -0.78}, {"member": "Cu", "note": "For Cu in place of Rh, with one Rh vacancy, at the interface: the host can rebuild around it into a structure that is 0.97 eV lower in r²SCAN, at the relaxations' settings. That was set aside, so its forms here are only metastable, and a route through rebuilt ones might have a lower top.", "r²SCAN": -0.7, "PBEsol": -0.81, "RPBE": -0.64}, {"member": "Zn", "r²SCAN": -0.63, "PBEsol": -0.72, "RPBE": -0.59}, {"member": "Mo", "r²SCAN": -0.17, "PBEsol": -0.18, "RPBE": -0.2}, {"member": "Ru", "note": "For Ru in place of Rh, with one Rh vacancy, in the perfect crystal: the final single point at its highest point in any direction is magnetic, which lowers it by 0.15 eV in r²SCAN, and it wasn't relaxed in that state.", "r²SCAN": -0.85, "PBEsol": -1.06, "RPBE": -0.9}, {"member": "Ag", "r²SCAN": -0.81, "PBEsol": -0.79, "RPBE": -0.78}, {"member": "Sn", "r²SCAN": -0.72, "PBEsol": -0.81, "RPBE": -0.72}, {"member": "Ta", "r²SCAN": -0.26, "PBEsol": -0.34, "RPBE": -0.27}, {"member": "W", "note": "For W in place of Rh, with one Rh vacancy, at the interface: the host can rebuild around it into a structure that is 0.91 eV lower in r²SCAN, at the relaxations' settings. That was set aside, so its forms here are only metastable, and a route through rebuilt ones might have a lower top.", "r²SCAN": -0.25, "PBEsol": -0.21, "RPBE": -0.25}], "agreement": {"margin": 0.05, "PBEsol against r²SCAN": {"on_each_member's_sign": {"agree": 23, "disagree": 0}, "on_each_pair's_order": {"agree": 223, "disagree": 1, "too_close_to_tell": 29}, "mean_difference": -0.0704, "mean_absolute_difference_as_percent_of_the_mean_size": 10.9, "mean_absolute_difference_in_changes_between_members_as_percent_of_their_mean_size": 14.1}, "RPBE against r²SCAN": {"on_each_member's_sign": {"agree": 23, "disagree": 0}, "on_each_pair's_order": {"agree": 229, "disagree": 0, "too_close_to_tell": 24}, "mean_difference": 0.0252, "mean_absolute_difference_as_percent_of_the_mean_size": 5.0, "mean_absolute_difference_in_changes_between_members_as_percent_of_their_mean_size": 8.0}}}]}